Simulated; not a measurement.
{"formula": "La3Ir2Pt2Si4", "space_group": "Immm", "property": "plasma frequency and Fermi velocity", "method": {"name": "r²SCAN", "program": "The DFT code and BoltzTraP2 26.3.1", "known_error": "In our tests on 28 metals, its plasma frequencies missed the measured ones by 13% in the median and were mostly too high, most of all in the magnets Fe and FeSn, at 1.7 and 2.6 times the measured."}, "notes": ["BoltzTraP2 interpolated the bands from 1149 irreducible k-points. The sums over the Fermi surface are at 300 K, without spin–orbit coupling. The plasma frequency is Drude's, unscreened. All electrons are taken to have one mean free path λ, which isn't calculated. Correlations that make electrons heavier are left out."], "structure": {"cell": {"a": 4.199, "b": 4.207, "c": 24.773}, "sites": [["La", "2a", 0, 0, 0], ["La", "4j", 0.5, 0, 0.3541], ["Ir", "4i", 0, 0, 0.2493], ["Pt", "4j", 0.5, 0, 0.1002], ["Si", "4i", 0, 0, 0.4512], ["Si", "4j", 0.5, 0, 0.1997]], "relaxed_in": "r²SCAN", "starting_structure": "a guess, made by putting other elements into another crystal's structure, and relaxing or resizing it with learned potentials"}, "values": {"plasma_frequency_eV": 2.85, "rms_fermi_velocity_1e5_m_per_s": 3.18, "resistivity_times_mean_free_path_1e-16_ohm_m2": 21.4, "lowest_plasma_frequency_eV": 2.36, "highest_plasma_frequency_eV": 3.53, "resistivity_times_mean_free_path_along_best_axis_1e-16_ohm_m2": 14.3, "resistivity_times_mean_free_path_along_worst_axis_1e-16_ohm_m2": 31.6}, "ground_state": {"method": "r²SCAN", "program": "dft", "energy_above_hull_meV_per_atom": 0, "magnetic_order": "none"}, "notes_on_the_results": {"notes": ["The plasma frequency is 3.53 eV along a, 2.52 along b and 2.36 along c, with a root mean square of 2.85. On their own k-mesh, these sums have 0.61 states per eV and atom at the Fermi level.", "The resistivity times λ is 14.3 × 10⁻¹⁶ Ω m² along a, 26.0 along b and 31.6 along c, with a harmonic mean of 21.4."]}, "run_times": {"this_property": ["r²SCAN single point with band energies, 7 runs (11 atoms, 200 k-points): from 10 s (bands at 75 k-points) to 33 s (bands at 1,149 k-points) on 16 vCPUs (AMD EPYC), summing to 2.3 min.", "BoltzTraP2, band interpolation and Boltzmann transport, 4 runs (11 atoms, 7 bands): from 3 s (75 irreducible k-points) to 8 s (1,149 irreducible k-points) on 4 vCPUs (AMD EPYC), summing to 19 s.", "Together these used 38 vCPU-minutes."]}}